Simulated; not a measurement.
{"reaction": "Ta(CH3)3Cl2 + H → Ta(CH2)(CH3)2Cl2 + H2", "what": "Abstraction in the gas: H takes H from C.", "about": "One reaction of two uncharged molecules in the gas. The first is a precursor for atomic layer or chemical vapour deposition, a fragment of one or the product of its earlier exchanges, and the other a co-reactant, etchant, by-product or radical that it may meet. Such reactions run where doses overlap, and are only analogues of those on a surface. The reaction was listed by rule, so the same pair may react faster in another way, and its molecules may never have been made. Each is taken as a monomer, though some, such as BH3 and many of Al's, dimerise. Formulas show which atoms are joined, and no multiple bonds.", "method": {"program": "PySCF 2.15.1, in Gaussian basis sets with density fitting. Elements beyond Kr have scalar-relativistic core potentials, and lighter ones no relativity.", "search": "The learned potential OrbMol-v2 searched each molecule's shapes, conformers and spins. It sought the path from random guesses with the bonds half made, and by drawing the free molecules together, and followed each saddle down on both sides. Isomers of one complex are taken to interconvert freely.", "structures": "The lowest few forms of each molecule and the lowest path's saddles were relaxed in ωB97X-D3(BJ), in def2-TZVP with def2-SVP on C and H. So were that path's intermediates, and the reactants' complex and the deepest one where the potential binds them by over 34 kJ/mol, in one whole spin. That functional also gave the harmonic vibrations (by finite differences), the dipoles, the Mayer bond orders and the Hirshfeld charges, whose free atoms are spherical, spin-restricted Hartree–Fock ones.", "energies": "Single points on those structures in def2-TZVPD, with no counterpoise correction. ωB97M-V is the main method, and each molecule has the spin that is lowest in it. Open shells are unrestricted, and so is a singlet saddle, pair's complex or molecule with a partly filled d shell, where ωB97X-D3(BJ) finds that lower. Those states were tested for stability only in that functional, from which the others start. The d⁰ molecules of Cr, Ru and Os were tested too, unless a doubt says otherwise, but are taken as open shells only where all four functionals prefer that by 8 kJ/mol or more, since exact exchange favours it. Other singlet molecules are restricted and untested. r²SCAN has no exact exchange, and usually puts barriers too low. Spin–orbit coupling is left out, but for the levels of free O, OH and halogen atoms, which are from separate first-order PBE0 runs in our DFT code.", "CCSD(T)": "On restricted Hartree–Fock orbitals with a frozen core, in def2-TZVPP, plus MP2's change on going to def2-QZVPP. It isn't extrapolated to a complete basis. Transition metals' outer s and p shells, and the d shells of Ga to Br and In to I, are correlated in these valence bases with no counterpoise correction, which overbinds their saddles and complexes (by up to 26 kJ/mol, or 39%, in a few tests in MP2).", "thermal_terms": "Ideal gases at 1 bar, of rigid rotors with unscaled harmonic vibrations, each in one conformer. The entropy of modes under about 100 cm⁻¹ is damped by Grimme's formula. All the methods share these terms.", "rates": "Transition-state theory from the free reactants over each saddle, with Eckart's tunnelling. That is in series with their meeting, as hard spheres 5 Å across, and with the products' parting, by detailed balance with such a meeting (or for a single product, with its falling apart at kT/h). They're forward rates, in the limit of high pressure, with any complex in a steady state. An error of 10 kJ/mol changes one eightfold at 300 °C. The shared entropies' error can be tenfold too, and isn't in the spread."}, "known_errors": ["Against measurements on small molecules, ωB97M-V missed three of our five marks. Its reaction enthalpies are off by 7 kJ/mol on average (8%) in 27 cases with no transition metal, which passed, and by 20 (24%) in 14 with one, which missed. Its 16 rates of abstraction are off threefold on average, which passed. Its 12 other rates are off twentyfold, and their changes between like cases by 106%, which missed. The worst are its only two of transition metals: Ti(NMe2)4 with NH3 is ten million times too slow, for no known reason, and Fe(CO)4 with H2, which changes spin, 20,000 times too fast. Its 20 activation energies are off by 7 kJ/mol (42%), which missed. In that order CCSD(T), which lacks that Ti case, is off by 6%, 16%, elevenfold, eightfold and 21%. Four more cases have no calculated rate. Nearly all the rates are of silanes and germanes, and none is of Mo, W, Ru, Rh or Ir, nor of an exchange between centres, a silylation, an addition to an oxo or a transfer of O.", "In 47 random cases with a rate, most of them small, a separate search from other random starts gave one over ten times higher in 1 (2%), by 300,000 times, and over ten times lower in 2.", "DFT refines only the potential's lowest saddle for a stage, unless that fails. "], "molecules": {"Ta(CH3)3Cl2": {"spin": "singlet", "reacting_bonds": ["C–H 1.10 Å, order 0.93"], "charges_e": ["Ta +0.68", "C -0.27"], "dipole_D": 0.05, "symmetry_number": 6}, "H": {"spin": "doublet", "dipole_D": 0.0, "symmetry_number": 1}, "Ta(CH2)(CH3)2Cl2": {"search": "This form is from a further search, which made its ligands change places. It's 20 kJ/mol under the first search's in ωB97M-V, from which the path was sought.", "spin": "doublet", "charges_e": ["Ta +0.65"], "dipole_D": 0.53, "symmetry_number": 2}, "H2": {"spin": "singlet", "reacting_bonds": ["H–H 0.76 Å, order 1.00"], "dipole_D": 0.0, "symmetry_number": 2}}, "reaction_enthalpy_at_298_K_kJ_mol": {"ωB97M-V": -24.3, "PW6B95-D3(BJ)": -29.7, "PBE0-D3(BJ)": -22.7, "r²SCAN-D4": -41.5, "CCSD(T)": -27.3, "range": "18.8 kJ/mol, 65% of their mean size", "signs": "agree"}, "of_which_zero_point_kJ_mol": -8.1, "reaction_entropy_at_298_K_J_mol_K": 32.7, "ωB97M-V_reaction_free_energy_at_1_bar_kJ_mol": {"100 °C": -36.6, "200 °C": -40.2, "300 °C": -43.9, "400 °C": -47.6}, "paths": [{"whole_spin": "doublet", "tries": 208, "path": "The lowest found. A lower one may exist.", "stages": [{"saddle_between": "the reactants' complex and the products' complex, by descents on the potential, whose saddle is like this one", "imaginary_mode_cm-1": "1513i", "enthalpy_over_the_free_reactants_at_298_K_kJ_mol": {"ωB97M-V": 28.7, "PW6B95-D3(BJ)": 19.8, "PBE0-D3(BJ)": 16.0, "r²SCAN-D4": 0.1, "CCSD(T)": 27.1, "range": "28.6 kJ/mol, 156% of their mean size", "signs": "too near zero to tell"}, "of_which_zero_point_kJ_mol": -5.8, "entropy_at_298_K_J_mol_K": -77.7, "parting": ["C–H 1.33 Å, order 0.50"], "forming": ["H–H 0.97 Å, order 0.46"], "charge_on_the_first_reactants_atoms_e": 0.0, "spin_on_them": 0.55, "structure_Å": "Ta 0.00 0.00 0.00; C 2.06 0.40 0.37; H 2.44 1.39 0.09; H 2.64 -0.36 -0.55; H 2.52 0.03 1.30; C -1.57 1.27 0.73; H -1.82 2.09 0.04; H -2.46 0.64 0.89; H -1.28 1.68 1.71; C -0.49 -1.72 -1.18; H -1.37 -1.48 -1.81; H 0.35 -1.93 -1.86; H -0.71 -2.61 -0.58; Cl 0.18 1.24 -1.95; Cl -0.11 -1.23 1.96; H 3.17 -0.86 -1.19"}], "lowest_complexes_found": [{"what": "the reactants' complex", "enthalpy_over_the_free_reactants_at_298_K_kJ_mol": {"ωB97M-V": 1.3, "PW6B95-D3(BJ)": -1.2, "PBE0-D3(BJ)": -1.4, "r²SCAN-D4": -2.1, "range": "3.4 kJ/mol, of values near zero", "signs": "too near zero to tell"}, "entropy_at_298_K_J_mol_K": -55.8, "parting": ["C–H 1.10 Å, order 0.93"], "forming": ["H–H 3.25 Å, order 0.00"], "charge_on_the_first_reactants_atoms_e": -0.02, "spin_on_them": 0.04}]}], "rates": {"°C": [100, 200, 300, 400], "log10_rate_constant_cm3_per_molecule_and_s": {"ωB97M-V": [-13.8, -13.0, -12.5, -12.1], "PW6B95-D3(BJ)": [-12.6, -12.1, -11.7, -11.4], "PBE0-D3(BJ)": [-12.1, -11.7, -11.4, -11.1], "r²SCAN-D4": [-10.2, -10.2, -10.1, -10.0], "CCSD(T)": [-13.6, -12.9, -12.4, -11.9], "range": [3.6, 2.8, 2.4, 2.1]}, "ωB97M-V_log10_chance_per_collision": [-5.1, -4.4, -3.9, -3.5], "ωB97M-V_limited_at_300_°C_by": "a saddle", "ωB97M-V_tunnelling_factor_at_the_highest_saddle": [4.9, 2.6, 1.9, 1.6]}, "run_times": ["search over shapes, conformers and spins, with the learned potential OrbMol-v2, 3 runs (2 to 15 atoms): 12 to 43 s each on 4 vCPUs (AMD EPYC, Intel Xeon).", "ωB97X-D3(BJ) relaxations and vibrations, and single points in four functionals, in PySCF, 2 runs (14 to 15 atoms): 556 to 1,160 s each on 8 vCPUs (AMD EPYC, Intel Xeon).", "ωB97X-D3(BJ) relaxations and vibrations, and single points in four functionals, in PySCF, 2 runs (1 to 2 atoms): 3 to 8 s each on 4 vCPUs (AMD EPYC).", "search for a reaction's path, with the learned potential OrbMol-v2, 2 runs (16 atoms): 339 to 459 s each on 16 vCPUs (AMD EPYC).", "ωB97X-D3(BJ) saddle search and vibrations, and single points in four functionals, in PySCF (16 atoms): 1,357 s on 8 vCPUs (AMD EPYC).", "ωB97X-D3(BJ) relaxation of a complex, its vibrations, and single points in four functionals, in PySCF (16 atoms): 1,413 s on 8 vCPUs (AMD EPYC).", "CCSD(T) in a triple-zeta basis, and MP2 in that and a quadruple-zeta one, in PySCF, 2 runs (14 to 16 atoms): 6,676 to 9,853 s each on 32 vCPUs (AMD EPYC, Intel Xeon).", "CCSD(T) in a triple-zeta basis, and MP2 in that and a quadruple-zeta one, in PySCF (15 atoms): 2,307 s on 16 vCPUs (AMD EPYC).", "CCSD(T) in a triple-zeta basis, and MP2 in that and a quadruple-zeta one, in PySCF, 2 runs (1 to 2 atoms): 2 to 4 s each on 4 vCPUs (AMD EPYC).", "search for forms with the ligands in other places, with the learned potential OrbMol-v2 (14 atoms): 40 s on 4 vCPUs (AMD EPYC).", "ωB97X-D3(BJ) relaxations and vibrations, and single points in four functionals, in PySCF (14 atoms): 742 s on 16 vCPUs (AMD EPYC)."]}